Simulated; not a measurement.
{"series": "Adsorption of NO on monoclinic HfO₂(001)", "what_changes": "how the surface is ended", "about": "These values are gathered from the members' own records, and the series may have further members that aren't given here. A pair of members is compared in the methods that have both. The methods disagree on it if two put it in opposite orders, each by more than any stated margin, and it's otherwise too close to tell if one is within that margin. Signs are counted likewise. A percentage is null where the mean size is within the margin. Agreement between methods doesn't show that they're right.", "quantities": [{"quantity": "adsorption energy, in eV", "methods_and_checks": ["Plane-wave PAW DFT, with one adsorbate in a periodic slab's cell. A learned potential proposed the poses, r²SCAN+rVV10 relaxed the best, and the other functionals took its lowest structure, which they relaxed again on metals and left as it was elsewhere, so another form may be lower in them. Each value is for the lowest structure found in which the adsorbate stays whole, counted from the clean slab and the free adsorbate, and is negative for binding. A member that reacted in every start, or in effect in its lowest structure, is missing. Reactions weren't searched for and no barrier was calculated, so a member with no remark on a lower product may be only metastable too. Members can also differ in their cell, as each one's coverage shows, and unlike surfaces in their slab's thickness and in how fully they're ended."], "members": [{"member": "bare monoclinic HfO₂(001)", "note": "0.9 per nm²; O bonded to the surface's Hf at 2.15 Å, with 1 Hf–O bond of the slab opened; counted from a metastable form of the clean slab; its class is unchecked against measurements", "r²SCAN+rVV10": -1.21, "rev-vdW-DF2": -0.95, "RPBE-D3": -0.47, "HSE06-D3": -1.09, "ωB97M-V": -0.85}, {"member": "fluorinated monoclinic HfO₂(001), with 7.6 bridging F per nm²", "note": "0.9 per nm²; N bonded to the surface's Hf at 2.47 Å; counted from a metastable form of the clean slab; its class is unchecked against measurements", "r²SCAN+rVV10": -0.62, "rev-vdW-DF2": -0.52, "RPBE-D3": -0.37, "HSE06-D3": -0.47, "ωB97M-V": -0.51}, {"member": "aminated monoclinic HfO₂(001), with 3.8 bridging NH₂ and 3.8 bridging OH per nm²", "note": "0.9 per nm²; N bonded to the surface's Hf at 2.52 Å, hydrogen-bonded; counted from a metastable form of the clean slab; its class is unchecked against measurements", "r²SCAN+rVV10": -0.46, "rev-vdW-DF2": -0.39, "RPBE-D3": -0.26, "HSE06-D3": -0.3, "ωB97M-V": -0.31}, {"member": "hydroxylated monoclinic HfO₂(001), with 7.6 bridging OH per nm²", "note": "0.9 per nm²; N bonded to the surface's Hf at 2.50 Å, hydrogen-bonded; its class is unchecked against measurements", "r²SCAN+rVV10": -0.51, "rev-vdW-DF2": -0.45, "RPBE-D3": -0.31, "HSE06-D3": -0.34, "ωB97M-V": -0.33}], "agreement": {"margin": 0.05, "all methods": {"on_each_member's_sign": {"agree": 4, "disagree": 0}, "on_each_pair's_order": {"agree": 5, "disagree": 0, "too_close_to_tell": 1}}, "rev-vdW-DF2 against r²SCAN+rVV10": {"on_each_member's_sign": {"agree": 4, "disagree": 0}, "on_each_pair's_order": {"agree": 5, "disagree": 0, "too_close_to_tell": 1}, "mean_difference": 0.122, "mean_absolute_difference_as_percent_of_the_mean_size": 17.5, "mean_absolute_difference_in_changes_between_members_as_percent_of_their_mean_size": 26.7}, "RPBE-D3 against r²SCAN+rVV10": {"on_each_member's_sign": {"agree": 4, "disagree": 0}, "on_each_pair's_order": {"agree": 5, "disagree": 0, "too_close_to_tell": 1}, "mean_difference": 0.348, "mean_absolute_difference_as_percent_of_the_mean_size": 49.6, "mean_absolute_difference_in_changes_between_members_as_percent_of_their_mean_size": 70.8}, "HSE06-D3 against r²SCAN+rVV10": {"on_each_member's_sign": {"agree": 4, "disagree": 0}, "on_each_pair's_order": {"agree": 5, "disagree": 0, "too_close_to_tell": 1}, "mean_difference": 0.15, "mean_absolute_difference_as_percent_of_the_mean_size": 21.4, "mean_absolute_difference_in_changes_between_members_as_percent_of_their_mean_size": 6.8}, "ωB97M-V against r²SCAN+rVV10": {"on_each_member's_sign": {"agree": 4, "disagree": 0}, "on_each_pair's_order": {"agree": 5, "disagree": 0, "too_close_to_tell": 1}, "mean_difference": 0.2, "mean_absolute_difference_as_percent_of_the_mean_size": 28.6, "mean_absolute_difference_in_changes_between_members_as_percent_of_their_mean_size": 33.1}}}]}